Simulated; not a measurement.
{"material": "I4₁/amd YSi₂(103) on C2/c GdNbO₄(010)", "family": "metals on semiconductors and insulators", "design": {"substrate": "GdNbO4", "film": "YSi2", "fit": 1}, "method": "One abrupt interface between two stoichiometric slabs in vacuum, at 0 K, with the film strained to the substrate. Indices are on the axes of each space group's standard setting. Each crystal was relaxed beforehand in r²SCAN+rVV10 in VASP. The learned potential PET-MAD ranked its faces and endings, and with D3 chose the arrangement, and but for magnetic metals and some other magnets set the film's thinning and inner displacements and each slab's far face, which DFT holds as they are. r²SCAN+rVV10 in our DFT code (PAW, 480 eV, dipole correction) relaxed up to 6 Å on each side of the interface, and the same atoms of each slab alone, for up to three pairs of endings. The values are those of the pair with the highest work of separation less the cost of its two cuts, which is the potential's less what the bare slabs gain in DFT. Band edges are those of the unstrained bulk crystals in HSE06, plus any spin–orbit shift from r²SCAN in VASP, lined up by the atoms' potentials in each slab's middle, and followed to the interface along any field there.", "check_against_measurements": {"summary": "The barriers were compared with published measurements on 249 pairs, whatever face was measured and with a pair's two barriers related by its measured gap, and were 0.45 eV off for electrons and 0.53 for holes (root mean square), with the largest misses on wide gaps. Their differences between two substrates under one metal beat predicting none, though for electrons only narrowly without the gaps of over 5 eV, but those between two metals on one substrate didn't: they were 0.44 eV off against 0.38, though 70% of those measured at 0.2 eV or more had the right sign. The works were compared with those of 62 pairs, mostly from liquid drops on ceramics or glass and then raised by 28% (the median by which the solid metals' calculated surface energies exceed their liquids' measured surface tensions), and were 0.76 J/m² too high on average, most of all on nitrides, SiC and diamond, and their differences were worse than predicting none (1.04 against 0.54 J/m²). The dipole is unchecked. Where two metals' barriers were calculated to differ by 0.65 eV or more, the measured difference was typically a third of that, so a ranking of metals is the calculation's, and may not hold in real contacts. The 25 electron barriers that were calculated at 0.6 eV or less, with 1.5 eV or more for holes, were 0.5 eV too low on average. About a fifth of the library was added after this comparison: most of its magnets, ordered alloys and semimetals, every crystal of over 24 atoms, and those with Pr, Nd or a noble gas. Eleven electron barriers with those metals, seven of them Cr's, were then 0.77 eV off, or 0.43 without Cr on BN, which was 2.2 eV too low. Three more were stopped unfinished.", "properties": {"electron barrier": {"bar": "missed, with an error in a change of substrate of 0.63 eV, against a bar of 0.40 and 1.31 for predicting no change", "least_change_taken_as_resolved": "0.65 eV"}, "hole barrier": {"bar": "missed, with an error in a change of substrate of 0.80 eV, against a bar of 0.40 and 1.71 for predicting no change", "least_change_taken_as_resolved": "0.8 eV"}}, "failed": {"a barrier's change between two metals on one substrate": "an error of 0.44 eV, against a bar of 0.40 and 0.38 for predicting no change", "work of separation": "an error in a change of 1.04 J/m², against a bar of 0.45 and 0.54 for predicting no change"}}, "known_limit": "Against measurements of liquid metals on crystals with a gap, this method's works of separation did worse than predicting no change. They are those of ideal, clean faces, and can be many times the measured ones, above all on diamond, SiC and nitrides. Where our DFT code holds a lanthanide's 4f shell in the core, it uses pslibrary's PAW files with an added f projector. That projector was set by agreement with VASP, so a repeat in VASP isn't wholly independent.", "warnings": ["The 4f electrons of Gd are held in the core, as for a trivalent atom, by pslibrary's PAW files with an added f projector that was set by agreement with VASP.", "Nothing tests how far the two crystals would react in time, or whether this interface could be grown. Other faces, endings or oxygen contents can give very different values."], "substrate": {"formula": "GdNbO4", "space_group": "C2/c", "lattice_lengths_A": [7.089, 11.015, 5.095], "face": "(010)", "cells_in_the_ending": 1, "outer_planes_before_relaxing": "O₂, GdNb at 1.0 Å, O₂ at 2.0 Å, O₂ at 2.7 Å", "on_the_relaxed_bare_face": "each element's outermost atom lies at a depth of 0.0 Å for O, 1.0 Å for Gd and 1.1 Å for Nb", "hse06_gap_eV": 5.19, "r2scan_rvv10_gap_without_spin_orbit_coupling_eV": 4.12, "spin_orbit_coupling_included": true, "bare_ionisation_energy_eV": 8.29, "bare_electron_affinity_eV": 3.11}, "film": {"formula": "YSi2", "space_group": "I4_1/amd", "lattice_lengths_A": [3.953, 3.953, 14.593], "face": "(103)", "cells_in_the_ending": 1, "outer_planes_before_relaxing": "Si, YSi at 0.8 Å, YSi at 1.6 Å, Si at 2.3 Å", "on_the_relaxed_bare_face": "each element's outermost atom lies at a depth of 0.0 Å for Si and 0.9 Å for Y", "note": "The lattice lengths are the unstrained crystal's, and the bare levels the strained film's.", "bare_work_function_eV": 4.32}, "fit": "3 cells of YSi₂(103) on 4 of GdNbO₄(010), with [33-1] along [101], in 108.2 Å² and 264 atoms; the film is strained by +1.3% and −4.2% in the plane and +1.9% along its normal", "values": {"electron_barrier_eV": 0.79, "hole_barrier_eV": 4.39, "work_of_separation_J_per_m2": 0.65, "shortest_distance_across_A": 1.76, "interface_dipole_eV": 0.42}, "standard_errors": {}, "definitions": {"electron_barrier_eV": "The substrate's conduction edge less the Fermi level.", "hole_barrier_eV": "The Fermi level less the substrate's valence edge.", "work_of_separation_J_per_m2": "The energy to part the interface into two relaxed slabs, with the film still strained.", "shortest_distance_across_A": "The shortest distance between an atom of the substrate and one of the film.", "interface_dipole_eV": "How far joining raises the film's levels against the substrate's, from where a common vacuum level puts them."}, "search": ["the learned potential PET-MAD, with D3's dispersion, relaxed 32 placings, and has a work of separation of 0.77 J/m² for this one", "GdNbO₄ ends, before relaxing and in one cell of its face, in O₂, GdNb at 1.0 Å, O₂ at 2.0 Å, O₂ at 2.7 Å", "YSi₂ ends, before relaxing and in one cell of its face, in Si, YSi at 0.8 Å, YSi at 1.6 Å, Si at 2.3 Å", "the potential has no spin, and was given Y in place of Gd"], "other_endings": [], "bonding": "shortest distance across 1.76 Å (Si–O, the film's atom first); contacts within 1.17 times their covalent radii and 0.7 Å of both atoms' shortest: Si–O 0.9 per nm² at 1.76 Å, Y–O 4.6 per nm² at 2.28–2.47 Å, Si–Nb 1.8 per nm² at 2.90–3.02 Å, Si–Gd 3.7 per nm² at 3.05–3.31 Å", "structure": {"cell_A": [[0.795, 10.62, 0.0], [-9.792, 5.31, 0.0], [0.0, 0.0, 48.0]], "symbols": "O O Gd Nb O O O O Nb Gd O O O O Gd Nb O O O O Nb Gd O O O O Gd Nb O O O O Nb Gd O O O O Gd Nb O O O O Nb Gd O O O O Gd Nb O O O O Nb Gd O O O O Gd Nb O O O O Nb Gd O O O O Gd Nb O O O O Nb Gd O O O O Gd Nb O O O O Nb Gd O O O O Gd Nb O O O O Nb Gd O O O O Gd Nb O O O O Nb Gd O O O O Gd Nb O O O O Nb Gd O O O O Gd Nb O O O O Nb Gd O O O O Gd Nb O O O O Nb Gd O O O O Gd Nb O O O O Nb Gd O O O O Gd Nb O O O O Nb Gd O O O O Gd Nb O O O O Nb Gd O O Si Si Y Y Si Si Si Si Y Y Si Si Si Si Y Y Si Si Si Si Y Y Si Si Si Si Y Y Si Si Si Si Y Y Si Si Si Si Y Y Si Si Si Si Y Y Si Si Si Si Y Y Si Si Si Si Y Y Si Si Si Si Y Y Si Si Si Si Y Y Si Si", "substrate_atoms": 192, "positions_from_the_learned_potential_A": [[0.55, 9.53, 6.96], [-1.89, 6.41, 6.96], [-3.22, 7.97, 7.94], [-0.88, 5.31, 8.0], [-1.7, 9.35, 8.82], [0.35, 6.58, 8.82], [-2.25, 6.63, 9.63], [-4.19, 9.3, 9.63], [-3.42, 5.31, 10.41], [-0.68, 7.97, 10.65], [-4.64, 6.16, 11.52], [-1.81, 9.77, 11.52], [-2.03, 7.12, 12.4], [-4.42, 8.81, 12.4], [-0.48, 10.62, 13.29], [-3.22, 7.96, 13.54], [-4.38, 6.67, 14.36], [-2.07, 9.26, 14.36], [0.47, 9.26, 15.06], [-1.83, 6.67, 15.06], [-0.68, 7.96, 15.89], [-3.42, 5.31, 16.13], [-1.87, 8.81, 17.03], [0.52, 7.12, 17.03], [0.72, 9.78, 17.9], [-2.07, 6.15, 17.9], [-3.22, 7.96, 18.8], [-0.88, 5.31, 19.05], [-1.63, 9.32, 19.87], [0.27, 6.61, 19.87], [-2.27, 6.61, 20.57], [-4.18, 9.32, 20.57], [-3.42, 5.31, 21.39], [-0.68, 7.96, 21.64], [-4.62, 6.15, 22.53], [-1.83, 9.78, 22.53], [-1.98, 7.17, 23.48], [-4.42, 8.82, 23.41], [-0.45, 10.58, 24.23], [-3.18, 8.07, 24.55], [-4.41, 6.77, 25.34], [-2.05, 9.41, 25.39], [0.52, 9.16, 26.06], [-1.92, 6.8, 26.2], [-0.71, 8.02, 26.99], [-3.48, 5.4, 27.12], [-1.79, 9.08, 28.12], [0.45, 6.97, 27.91], [0.15, 4.22, 6.96], [-1.5, 11.72, 6.96], [-3.62, 2.66, 7.94], [-0.48, 10.62, 8.0], [-2.1, 4.04, 8.82], [-0.05, 1.27, 8.82], [-1.86, 11.94, 9.63], [-4.59, 3.99, 9.63], [-3.03, 10.62, 10.41], [-1.07, 2.66, 10.65], [-4.24, 11.47, 11.52], [-2.21, 4.46, 11.52], [-2.43, 1.81, 12.4], [-4.82, 3.5, 12.4], [-0.88, 5.31, 13.29], [-3.62, 2.66, 13.54], [-3.98, 11.98, 14.36], [-2.47, 3.95, 14.36], [0.08, 3.95, 15.06], [-2.23, 1.36, 15.06], [-1.07, 2.66, 15.89], [-3.03, 10.62, 16.13], [-2.27, 3.5, 17.03], [0.12, 1.81, 17.03], [0.32, 4.47, 17.9], [-1.67, 11.46, 17.9], [-3.62, 2.66, 18.8], [-0.48, 10.62, 19.05], [-2.03, 4.01, 19.87], [-0.12, 1.3, 19.87], [-1.88, 11.92, 20.57], [-4.57, 4.01, 20.57], [-3.03, 10.62, 21.39], [-1.07, 2.66, 21.64], [-4.22, 11.46, 22.53], [-2.23, 4.47, 22.53], [-2.36, 1.84, 23.56], [-4.81, 3.5, 23.45], [-0.92, 5.32, 24.26], [-3.56, 2.78, 24.6], [-4.03, 12.11, 25.39], [-2.58, 4.22, 25.34], [0.15, 3.68, 26.37], [-2.3, 1.67, 26.41], [-1.04, 2.65, 27.47], [-3.04, 10.76, 27.08], [-1.96, 4.15, 28.2], [0.0, 1.09, 28.06], [-4.55, 9.53, 6.96], [-6.99, 6.41, 6.96], [-8.32, 7.97, 7.94], [-5.97, 5.31, 8.0], [-6.8, 9.35, 8.82], [-4.74, 6.58, 8.82], [-7.35, 6.63, 9.63], [-9.29, 9.3, 9.63], [-8.52, 5.31, 10.41], [-5.77, 7.97, 10.65], [0.06, 0.85, 11.52], [-6.9, 9.77, 11.52], [-7.13, 7.12, 12.4], [-9.51, 8.81, 12.4], [-5.57, 10.62, 13.29], [-8.32, 7.96, 13.54], [-9.47, 6.67, 14.36], [-7.17, 9.26, 14.36], [-4.62, 9.26, 15.06], [-6.92, 6.67, 15.06], [-5.77, 7.96, 15.89], [-8.52, 5.31, 16.13], [-6.97, 8.81, 17.03], [-4.58, 7.12, 17.03], [-4.38, 9.78, 17.9], [-7.16, 6.15, 17.9], [-8.32, 7.96, 18.8], [-5.97, 5.31, 19.05], [-6.72, 9.32, 19.87], [-4.82, 6.61, 19.87], [-7.37, 6.61, 20.57], [-9.27, 9.32, 20.57], [-8.52, 5.31, 21.39], [-5.77, 7.96, 21.64], [-9.71, 6.15, 22.53], [-6.93, 9.78, 22.53], [-7.13, 7.12, 23.38], [0.2, 3.49, 23.51], [-5.57, 10.63, 24.23], [-8.37, 7.86, 24.52], [-9.43, 6.46, 25.24], [-7.15, 9.19, 25.32], [-4.56, 9.37, 26.04], [-6.96, 6.58, 25.99], [-5.76, 7.98, 26.61], [-8.47, 5.2, 26.84], [-6.8, 8.82, 27.88], [-4.84, 7.1, 27.99], [-4.95, 4.22, 6.96], [-6.59, 11.72, 6.96], [-7.92, 13.28, 7.94], [-5.57, 10.62, 8.0], [-7.19, 4.04, 8.82], [-4.35, 11.89, 8.82], [-6.95, 11.94, 9.63], [-8.89, 14.61, 9.63], [-8.12, 10.62, 10.41], [-5.37, 13.28, 10.65], [0.45, 6.16, 11.52], [-7.3, 4.46, 11.52], [-6.73, 12.43, 12.4], [-9.12, 14.12, 12.4], [-5.97, 5.31, 13.29], [-7.92, 13.27, 13.54], [-9.07, 11.98, 14.36], [-6.77, 14.57, 14.36], [-5.02, 3.95, 15.06], [-6.53, 11.98, 15.06], [-5.37, 13.27, 15.89], [-8.12, 10.62, 16.13], [-6.57, 14.12, 17.03], [-4.18, 12.43, 17.03], [-4.78, 4.47, 17.9], [-6.77, 11.46, 17.9], [-7.92, 13.27, 18.8], [-5.57, 10.62, 19.05], [-7.12, 4.01, 19.87], [-4.42, 11.92, 19.87], [-6.97, 11.92, 20.57], [-8.87, 14.63, 20.57], [-8.12, 10.62, 21.39], [-5.37, 13.27, 21.64], [-9.31, 11.46, 22.53], [-7.32, 4.47, 22.53], [-6.72, 12.4, 23.4], [0.65, 8.77, 23.42], [-5.96, 5.31, 24.21], [-7.97, 13.16, 24.5], [-9.08, 11.8, 25.3], [-6.71, 14.43, 25.3], [-5.05, 4.09, 26.19], [-6.57, 11.87, 26.09], [-5.39, 13.25, 26.75], [-8.13, 10.53, 27.05], [-6.64, 14.12, 28.03], [-4.37, 12.42, 27.99], [-4.16, 12.25, 41.04], [-2.12, 8.82, 40.53], [-4.16, 4.32, 40.2], [-1.51, 11.58, 39.55], [0.06, 8.92, 39.61], [-4.31, 12.58, 38.78], [-6.19, 3.89, 37.99], [-3.43, 11.1, 37.23], [-1.93, 8.45, 37.24], [-3.53, 3.23, 36.42], [-1.25, 11.2, 36.44], [-6.31, 4.25, 35.72], [-0.36, 9.68, 34.93], [-4.64, 13.34, 34.19], [-3.15, 10.67, 34.18], [-4.78, 5.46, 33.38], [-3.25, 2.81, 33.37], [-0.44, 9.98, 32.61], [-2.33, 1.3, 31.87], [-6.78, 5.06, 30.89], [-4.39, 12.97, 31.15], [-2.4, 9.46, 30.35], [-4.53, 5.02, 30.23], [-2.69, 1.56, 29.66], [-1.43, 3.4, 41.04], [-9.18, 5.28, 40.53], [-0.63, 6.09, 40.2], [-8.56, 8.04, 39.55], [-7.0, 5.38, 39.61], [-1.57, 3.73, 38.78], [-2.66, 5.66, 37.99], [-0.7, 2.25, 37.23], [-8.99, 4.91, 37.24], [-0.0, 5.0, 36.42], [-8.31, 7.66, 36.44], [-2.78, 6.02, 35.72], [-7.42, 6.14, 34.93], [-1.96, 4.53, 34.16], [-0.41, 1.82, 34.18], [-1.26, 7.27, 33.45], [0.22, 4.61, 33.4], [-7.55, 6.52, 32.59], [-8.66, 8.48, 31.86], [-3.19, 6.76, 31.04], [-1.73, 4.06, 30.62], [-9.61, 6.16, 30.29], [-0.93, 6.79, 30.44], [-8.8, 8.89, 29.66], [-7.69, 10.48, 41.04], [-5.65, 7.05, 40.53], [-6.89, 13.17, 40.2], [-5.04, 9.81, 39.55], [-3.47, 7.15, 39.61], [-7.84, 10.81, 38.78], [-8.92, 12.74, 37.99], [-6.96, 9.33, 37.23], [-5.46, 6.68, 37.24], [-6.27, 12.08, 36.42], [-4.78, 9.43, 36.44], [-9.05, 13.1, 35.72], [-3.89, 7.91, 34.93], [-8.19, 11.58, 34.19], [-6.7, 8.92, 34.19], [-7.5, 14.35, 33.43], [-5.99, 11.67, 33.37], [-4.05, 8.21, 32.65], [-5.1, 10.11, 31.86], [0.53, 8.58, 30.92], [-7.87, 11.25, 31.11], [-5.97, 7.87, 29.87], [-7.11, 13.94, 29.73], [-5.17, 10.63, 29.65]], "relaxed_positions_A": [[0.55, 9.53, 6.96], [-1.89, 6.41, 6.96], [-3.22, 7.97, 7.94], [-0.88, 5.31, 8.0], [-1.7, 9.35, 8.82], [0.35, 6.58, 8.82], [-2.25, 6.63, 9.63], [-4.19, 9.3, 9.63], [-3.42, 5.31, 10.41], [-0.68, 7.97, 10.65], [-4.64, 6.16, 11.52], [-1.81, 9.77, 11.52], [-2.03, 7.12, 12.4], [-4.42, 8.81, 12.4], [-0.48, 10.62, 13.29], [-3.22, 7.96, 13.54], [-4.38, 6.67, 14.36], [-2.07, 9.26, 14.36], [0.47, 9.26, 15.06], [-1.83, 6.67, 15.06], [-0.68, 7.96, 15.89], [-3.42, 5.31, 16.13], [-1.87, 8.81, 17.03], [0.52, 7.12, 17.03], [0.72, 9.78, 17.9], [-2.07, 6.15, 17.9], [-3.22, 7.96, 18.8], [-0.88, 5.31, 19.05], [-1.63, 9.32, 19.87], [0.27, 6.61, 19.87], [-2.27, 6.61, 20.57], [-4.18, 9.32, 20.57], [-3.42, 5.31, 21.39], [-0.68, 7.96, 21.64], [-4.62, 6.15, 22.53], [-1.83, 9.78, 22.53], [-2.0, 7.15, 23.46], [-4.39, 8.82, 23.4], [-0.45, 10.61, 24.32], [-3.17, 8.06, 24.58], [-4.41, 6.78, 25.34], [-2.04, 9.38, 25.41], [0.55, 9.16, 26.09], [-1.94, 6.79, 26.17], [-0.72, 8.02, 27.0], [-3.49, 5.4, 27.21], [-1.78, 9.06, 28.13], [0.38, 6.95, 27.94], [0.15, 4.22, 6.96], [-1.5, 11.72, 6.96], [-3.62, 2.66, 7.94], [-0.48, 10.62, 8.0], [-2.1, 4.04, 8.82], [-0.05, 1.27, 8.82], [-1.86, 11.94, 9.63], [-4.59, 3.99, 9.63], [-3.03, 10.62, 10.41], [-1.07, 2.66, 10.65], [-4.24, 11.47, 11.52], [-2.21, 4.46, 11.52], [-2.43, 1.81, 12.4], [-4.82, 3.5, 12.4], [-0.88, 5.31, 13.29], [-3.62, 2.66, 13.54], [-3.98, 11.98, 14.36], [-2.47, 3.95, 14.36], [0.08, 3.95, 15.06], [-2.23, 1.36, 15.06], [-1.07, 2.66, 15.89], [-3.03, 10.62, 16.13], [-2.27, 3.5, 17.03], [0.12, 1.81, 17.03], [0.32, 4.47, 17.9], [-1.67, 11.46, 17.9], [-3.62, 2.66, 18.8], [-0.48, 10.62, 19.05], [-2.03, 4.01, 19.87], [-0.12, 1.3, 19.87], [-1.88, 11.92, 20.57], [-4.57, 4.01, 20.57], [-3.03, 10.62, 21.39], [-1.07, 2.66, 21.64], [-4.22, 11.46, 22.53], [-2.23, 4.47, 22.53], [-2.38, 1.85, 23.52], [-4.8, 3.48, 23.44], [-0.92, 5.3, 24.35], [-3.55, 2.76, 24.62], [-4.03, 12.11, 25.41], [-2.62, 4.21, 25.35], [0.12, 3.68, 26.33], [-2.27, 1.67, 26.33], [-1.05, 2.65, 27.55], [-3.01, 10.8, 27.17], [-1.96, 4.16, 28.26], [-0.07, 1.06, 28.09], [-4.55, 9.53, 6.96], [-6.99, 6.41, 6.96], [-8.32, 7.97, 7.94], [-5.97, 5.31, 8.0], [-6.8, 9.35, 8.82], [-4.74, 6.58, 8.82], [-7.35, 6.63, 9.63], [-9.29, 9.3, 9.63], [-8.52, 5.31, 10.41], [-5.77, 7.97, 10.65], [0.06, 0.85, 11.52], [-6.9, 9.77, 11.52], [-7.13, 7.12, 12.4], [-9.51, 8.81, 12.4], [-5.57, 10.62, 13.29], [-8.32, 7.96, 13.54], [-9.47, 6.67, 14.36], [-7.17, 9.26, 14.36], [-4.62, 9.26, 15.06], [-6.92, 6.67, 15.06], [-5.77, 7.96, 15.89], [-8.52, 5.31, 16.13], [-6.97, 8.81, 17.03], [-4.58, 7.12, 17.03], [-4.38, 9.78, 17.9], [-7.16, 6.15, 17.9], [-8.32, 7.96, 18.8], [-5.97, 5.31, 19.05], [-6.72, 9.32, 19.87], [-4.82, 6.61, 19.87], [-7.37, 6.61, 20.57], [-9.27, 9.32, 20.57], [-8.52, 5.31, 21.39], [-5.77, 7.96, 21.64], [-9.71, 6.15, 22.53], [-6.93, 9.78, 22.53], [-7.14, 7.13, 23.38], [0.23, 3.49, 23.49], [-5.57, 10.63, 24.3], [-8.36, 7.88, 24.57], [-9.37, 6.44, 25.26], [-7.13, 9.19, 25.34], [-4.53, 9.37, 26.05], [-6.94, 6.58, 26.02], [-5.73, 7.97, 26.65], [-8.44, 5.21, 26.97], [-6.82, 8.72, 27.92], [-4.8, 7.12, 28.02], [-4.95, 4.22, 6.96], [-6.59, 11.72, 6.96], [-7.92, 13.28, 7.94], [-5.57, 10.62, 8.0], [-7.19, 4.04, 8.82], [-4.35, 11.89, 8.82], [-6.95, 11.94, 9.63], [-8.89, 14.61, 9.63], [-8.12, 10.62, 10.41], [-5.37, 13.28, 10.65], [0.45, 6.16, 11.52], [-7.3, 4.46, 11.52], [-6.73, 12.43, 12.4], [-9.12, 14.12, 12.4], [-5.97, 5.31, 13.29], [-7.92, 13.27, 13.54], [-9.07, 11.98, 14.36], [-6.77, 14.57, 14.36], [-5.02, 3.95, 15.06], [-6.53, 11.98, 15.06], [-5.37, 13.27, 15.89], [-8.12, 10.62, 16.13], [-6.57, 14.12, 17.03], [-4.18, 12.43, 17.03], [-4.78, 4.47, 17.9], [-6.77, 11.46, 17.9], [-7.92, 13.27, 18.8], [-5.57, 10.62, 19.05], [-7.12, 4.01, 19.87], [-4.42, 11.92, 19.87], [-6.97, 11.92, 20.57], [-8.87, 14.63, 20.57], [-8.12, 10.62, 21.39], [-5.37, 13.27, 21.64], [-9.31, 11.46, 22.53], [-7.32, 4.47, 22.53], [-6.74, 12.41, 23.39], [0.66, 8.79, 23.42], [-5.96, 5.3, 24.27], [-7.97, 13.18, 24.54], [-9.06, 11.83, 25.33], [-6.72, 14.43, 25.32], [-5.07, 4.12, 26.18], [-6.56, 11.86, 26.12], [-5.37, 13.25, 26.77], [-8.15, 10.49, 27.15], [-6.65, 14.02, 28.05], [-4.28, 12.58, 28.02], [-4.21, 12.27, 41.02], [-2.17, 8.84, 40.51], [-4.21, 4.34, 40.18], [-1.56, 11.6, 39.53], [0.0, 8.94, 39.59], [-4.36, 12.6, 38.76], [-6.24, 3.91, 37.97], [-3.48, 11.12, 37.21], [-1.98, 8.47, 37.22], [-3.58, 3.25, 36.39], [-1.3, 11.21, 36.42], [-6.37, 4.27, 35.7], [-0.41, 9.69, 34.91], [-4.69, 13.37, 34.15], [-3.2, 10.68, 34.18], [-4.81, 5.48, 33.37], [-3.29, 2.81, 33.35], [-0.48, 9.94, 32.59], [-2.38, 1.27, 31.88], [-6.86, 5.04, 30.82], [-4.44, 12.96, 31.12], [-2.41, 9.45, 30.4], [-4.59, 5.02, 30.26], [-2.71, 1.56, 29.66], [-1.48, 3.42, 41.02], [-9.23, 5.3, 40.51], [-0.68, 6.11, 40.18], [-8.62, 8.06, 39.53], [-7.05, 5.4, 39.59], [-1.62, 3.75, 38.76], [-2.71, 5.68, 37.97], [-0.75, 2.27, 37.21], [-9.04, 4.93, 37.22], [-0.06, 5.02, 36.39], [-8.36, 7.67, 36.42], [-2.84, 6.04, 35.7], [-7.47, 6.15, 34.91], [-1.99, 4.52, 34.12], [-0.45, 1.82, 34.16], [-1.29, 7.26, 33.45], [0.21, 4.59, 33.4], [-7.57, 6.48, 32.56], [-8.65, 8.46, 31.85], [-3.24, 6.77, 30.94], [-1.79, 4.07, 30.72], [-9.66, 6.15, 30.35], [-0.96, 6.8, 30.49], [-8.9, 8.91, 29.66], [-7.74, 10.5, 41.02], [-5.7, 7.07, 40.51], [-6.94, 13.19, 40.18], [-5.09, 9.83, 39.53], [-3.53, 7.17, 39.59], [-7.89, 10.83, 38.76], [-8.97, 12.76, 37.97], [-7.01, 9.35, 37.21], [-5.51, 6.7, 37.22], [-6.32, 12.1, 36.39], [-4.83, 9.44, 36.42], [-9.1, 13.12, 35.7], [-3.94, 7.92, 34.91], [-8.22, 11.59, 34.14], [-6.71, 8.91, 34.15], [-7.54, 14.37, 33.42], [-6.01, 11.67, 33.35], [-4.07, 8.2, 32.62], [-5.13, 10.12, 31.84], [0.51, 8.59, 30.84], [-7.92, 11.24, 31.13], [-6.01, 7.82, 29.93], [-7.14, 13.87, 29.74], [-5.22, 10.59, 29.63]], "largest_force_eV_per_A": 0.05}, "run_times": ["structure search with the learned potential PET-MAD and D3 (264 atoms): 573 s on 16 vCPUs (AMD EPYC).", "r²SCAN+rVV10 potentials and edges of a bulk crystal in our DFT code (12 atoms): 18 s on 16 vCPUs (AMD EPYC).", "HSE06 band edges of a bulk crystal in our DFT code (12 atoms): 48 s on 16 vCPUs (AMD EPYC).", "r²SCAN+rVV10 relaxation of a slab in our DFT code, 3 runs (192 to 264 atoms): 998 to 6,713 s each on 16 vCPUs (AMD EPYC).", "r²SCAN+rVV10 single point of a slab in our DFT code, 2 runs (192 to 264 atoms): 358 to 3,082 s each on 60 vCPUs (AMD EPYC, Intel Xeon).", "r²SCAN+rVV10 relaxation of a slab in our DFT code (72 atoms): 64 s on 16 vCPUs (AMD EPYC).", "r²SCAN+rVV10 single point of a slab in our DFT code (72 atoms): 73 s on 16 vCPUs (Intel Xeon)."]}